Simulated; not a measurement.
{"property": "how strain changes a point defect's energies", "host": "anatase TiO2", "formula": "TiO2", "defect": "a vacancy of Ti paired with an interstitial H", "symbol": "v_Ti–H_i", "method": "Plane-wave PAW DFT, in a supercell of 162 sites with one k-point away from Γ, Gaussian smearing of 0.01 eV and no symmetry, at 0 K and without vibrations, dispersion or spin–orbit coupling. Each charge starts from its own lowest site, structure and spin, which a search of many sites, rebonded shapes and random moves had found in r²SCAN and HSE06, without strain and with an older build. HSE06 relaxed the atoms to 0.005 eV/Å without strain, and to 0.01 at each strain of the series. DD-r²SCAN and r²SCAN each moved the atoms again, without strain. Each method has its own lattice and elastic constants, and its cutoff's middle is 510 eV in HSE06, 570 eV in DD-r²SCAN and 570 eV in r²SCAN. DD-r²SCAN is a dielectric-dependent global hybrid on r²SCAN, whose 16.6% of exact exchange is the inverse of r²SCAN's optical permittivity. Each relaxed cell was searched for lower electronic states. A strained one starts from the unstrained structure and magnetic order, so another form may come lower under strain. Dipoles come from the stress less the perfect supercell's, averaged over the defect's own symmetry. Charged formation energies have Kumagai and Oba's correction, with r²SCAN's static permittivity and its slope in the strain. Their dipoles take the band edge's own slope, in place of the program's estimated offset.", "known_error": "Against measurements, and as a share of their mean size, HSE06 missed the volumes of 12 dopants in Si, Ge, GaAs and diamond by 20% on average, the pressure shifts of 16 levels in Si, Ge, GaAs and InP by 19%, and the traceless dipoles of 6 defects in Si and diamond by 26%, with every clear sign right. Most of those levels' shifts are largely the band's own. No other host was checked, and so no oxide or nitride.", "definitions": "Strain and stress are positive in tension. The conventional cell's a lies along x and its b in the plane of x and y, and tensors are listed as xx, yy, zz, yz, xz and xy. The elastic dipole is minus the formation energy's slope in the strain, with the atoms' chemical potentials fixed. The relaxation volume is that energy's slope in the pressure, where 1 Å³ is 6.24 meV/GPa. It's the crystal's change of volume at a fixed number of sites. An atom's listed neighbours are only its nearest, and may leave out bonds that are over about a tenth longer. So these volumes and the series leave out the new site that a vacancy's atom may take elsewhere, which its formation volume and enthalpy would include. A charged defect's values depend on where its electrons go, and have the Fermi level tied to the valence band's top unless they name the conduction band. Where a strain splits either edge, dipoles and slopes take its mean, while the series takes the highest valence state and the lowest conduction one. Under biaxial strain the crystal is a film on the named plane with a free face, and under uniaxial stress a bar along the named direction with free sides, both by linear elasticity. Slopes are for the printed orientation under each equivalent plane or direction. The series takes at each sign the one that lowers the energy most, as if the defect could turn. The values hold only for the printed form and its copies under the host's symmetry. Any form on an unlike site or along an unlike bond wasn't strained, though it can lie close in energy and have slopes of the other sign.", "notes": ["This host's static permittivity grows quickly under tension, and its inverse is extrapolated linearly, so charged states' values there are less sure.", "By the search it can also take the charge +1, at which it wasn't strained."], "host_crystal": {"space_group": "I4_1/amd", "a_b_c_Å": {"HSE06": [3.759, 3.759, 9.586], "DD-r²SCAN": [3.758, 3.758, 9.541], "r²SCAN": [3.777, 3.777, 9.581]}, "volume_per_atom_Å3": {"HSE06": 11.29, "DD-r²SCAN": 11.23, "r²SCAN": 11.39}, "bulk_modulus_GPa": {"HSE06": 201, "DD-r²SCAN": 204, "r²SCAN": 189}, "elastic_constants_in_HSE06_GPa": {"C11": 371, "C12": 164, "C13": 159, "C33": 227, "C44": 53, "C66": 67}, "band_gap_eV": {"HSE06": 3.71, "DD-r²SCAN": 4.0, "r²SCAN": 2.52}, "gap_under_pressure_meV_per_GPa": {"HSE06": -1.3, "DD-r²SCAN": -1.5, "r²SCAN": -3.4}, "dipole_to_add_per_unit_charge_for_the_conduction_band_in_HSE06_eV": [3.4, 3.4, -2.6, 0.0, 0.0, 0.0]}, "states": [{"charge": -3, "net_spin_μB": 0, "structure_in_HSE06": {"point_group_within_0.1_Å": "1", "in_words": "One H lies between the sites, with 1 O at 0.98 Å. A site of Ti, which in the perfect crystal has 6 neighbours at a mean 1.94 Å, is empty, with 4 O at 1.96 to 2.02 Å and 2 O at 2.31 to 2.32 Å from its middle. The host's other largest moves are O by 0.34 Å and O by 0.33 Å.", "nearest_atoms_Å": ["H -0.31 0.59 0.01", "O 0.17 1.31 0.45", "O -1.61 -0.47 -0.50", "O 2.27 -0.57 -0.49", "O 0.30 -2.55 0.45", "O 0.29 -0.57 2.29", "O 0.31 -0.57 -2.33"]}, "Bader_charges_and_volumes_in_HSE06": "H +0.66 e and 1.5 Å³; the perfect host's O -1.23 e and 13.6 Å³; the perfect host's Ti +2.45 e and 6.8 Å³", "elastic_dipole_eV": {"HSE06": [13.3, 12.8, -0.1, 0.4, 0.6, -0.8], "DD-r²SCAN": [12.3, 11.7, -1.2, 0.5, 0.6, -0.7], "r²SCAN": [11.3, 10.7, -2.0, 0.5, 0.6, -0.7]}, "relaxation_volume_Å3": {"HSE06": 4.0, "DD-r²SCAN": 2.9, "r²SCAN": 2.1}, "relaxation_volume_with_the_Fermi_level_at_the_conduction_band_Å3": {"HSE06": 4.6, "DD-r²SCAN": 3.6, "r²SCAN": 3.7}, "slopes_of_the_formation_energy": {"meV_per_%_of_biaxial_strain": {"(0 0 1)": {"HSE06": -262, "DD-r²SCAN": -257, "r²SCAN": -249}}, "meV_per_%_of_strain_under_uniaxial_stress": {"[1 0 0]": {"HSE06": -107, "DD-r²SCAN": -107, "r²SCAN": -105}, "[0 1 0]": {"HSE06": -101, "DD-r²SCAN": -99, "r²SCAN": -97}}}}], "agreement_of_the_methods": "Each of the defect's volumes and slopes has 3 methods. Of the 5 that aren't close to zero, they agree on every sign, and their range is a median 5% of the largest size.", "series_in_HSE06": {"hydrostatic_pressure": {"volume_change_%": [-1.5, 0.0, 1.5], "pressure_GPa": [3.09, 0.0, -2.93], "band_gap_eV": [3.703, 3.708, 3.711], "charge_-3": {"change_in_formation_energy_meV": [56, 0, -92], "mean_distance_from_H_to_its_1_nearest_O_Å": [0.984, 0.98, 0.977], "mean_distance_from_an_empty_site_of_Ti_to_its_neighbours_Å": [2.079, 2.101, 2.126]}}, "biaxial_strain_on_(0 0 1)": {"strain_%": [-2.0, -1.0, 0.0, 1.0, 2.0], "stress_GPa": [-6.25, -3.12, 0.0, 3.17, 6.36], "volume_change_per_unit_strain": 0.6, "band_gap_eV": [3.934, 3.819, 3.708, 3.61, 3.522], "rise_of_the_valence_top_beyond_its_mean_slope_meV": [-16, -7, 0, -5, -17], "charge_-3": {"change_in_formation_energy_meV": [472, 255, 0, -272, -582], "mean_distance_from_H_to_its_1_nearest_O_Å": [0.986, 0.984, 0.98, 0.977, 0.973], "mean_distance_from_an_empty_site_of_Ti_to_its_neighbours_Å": [2.092, 2.095, 2.101, 2.109, 2.117]}}, "uniaxial_stress_along_[1 0 0]_unless_another_is_named": {"strain_%": [-1.0, 0.0, 1.0], "stress_GPa": [-2.52, 0.0, 2.47], "volume_change_per_unit_strain": 0.24, "band_gap_eV": [3.755, 3.708, 3.671], "rise_of_the_valence_top_beyond_its_mean_slope_meV": [-5, 0, -3], "charge_-3": {"direction": ["[0 1 0]", null, "[1 0 0]"], "change_in_formation_energy_meV": [107, 0, -105], "mean_distance_from_H_to_its_1_nearest_O_Å": [0.982, 0.98, 0.979], "mean_distance_from_an_empty_site_of_Ti_to_its_neighbours_Å": [2.098, 2.101, 2.104]}}}, "run_times": ["HSE06 relaxation and search for lower states of the perfect supercell, in the DFT code (162 atoms): 39 s on one H200.", "HSE06 relaxation and search for lower states, in the DFT code (162 atoms): 35 s on one H200.", "HSE06 relaxations and searches for lower states under strain of the perfect supercell, in the DFT code, 3 runs (162 atoms): 61 to 113 s each on one H200.", "HSE06 relaxations and searches for lower states under strain of the perfect supercell, in the DFT code (162 atoms): 71 s on one H100.", "HSE06 relaxations and searches for lower states under strain, in the DFT code (162 atoms): 285 s on one H200.", "DD-r²SCAN relaxation and search for lower states of the perfect supercell, in the DFT code (162 atoms): 51 s on one H200.", "DD-r²SCAN relaxation and search for lower states, in the DFT code (162 atoms): 50 s on one H200.", "r²SCAN relaxation and search for lower states of the perfect supercell, in the DFT code (162 atoms): 199 s on 8 vCPUs (AMD EPYC).", "r²SCAN relaxation and search for lower states, in the DFT code (162 atoms): 429 s on 8 vCPUs (AMD EPYC)."]}